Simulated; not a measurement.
{"formula": "YCrPoO6", "space_group": "P-31c", "property": "effective masses", "method": {"name": "r²SCAN without spin–orbit coupling or phonons, as the bare bands' conductivity masses, averaged over each edge's carriers at 300 K", "program": "The DFT code and BoltzTraP2 26.3.1", "known_error": "We have no test on magnets or on bands as narrow as its electrons', whose masses depend strongly on the functional, and whose real carriers often hop as small polarons."}, "notes": ["A carrier's mass is the harmonic mean over directions.", "The distance to the next band is the least at one k-point, among the states within 0.1 eV of the edge.", "The masses are averaged over magnetic domains.", "Spin–orbit coupling on its heavy atoms can change the masses markedly.", "The moments are held in their order, which a real crystal may have lost at 300 K. Another order, even of nearly the same energy, can halve or double a heavy mass.", "The remaining notes are on the crystal's structure and ground state.", "Nearly all the compounds of Po from which the hull is built are copies of like elements' compounds, so a missing competing phase is likelier than usual.", "r²SCAN can choose the wrong magnetic order, or give one to a crystal that really has none."], "caution": "Some of these results are doubtful; see the notes after them.", "structure": {"cell": {"a": 5.258, "c": 9.692}, "sites": [["Y", "2b", 0, 0, 0], ["Cr", "2c", "1/3", "2/3", 0.25], ["Po", "2d", "2/3", "1/3", 0.25], ["O", "12i", -0.0191, 0.3466, 0.6375]], "relaxed_in": "r²SCAN", "starting_structure": "a guess, made by putting other elements into another crystal's structure, with its cell estimated from like compounds, by learned potentials and a fit to DFT's volumes"}, "values": {"electron_mass_mₑ": 7.0, "electron_masses_by_direction_mₑ": {"in the ab plane": 8.2, "along c": 5.5}, "electron_density_of_states_mass_mₑ": 7.9, "effective_density_of_conduction_states_at_300_K_per_cm3": 5.6e+20, "distance_to_the_next_conduction_band_of_its_spin_eV": 0.0, "hole_mass_mₑ": 3.0, "hole_masses_by_direction_mₑ": {"in the ab plane": 2.3, "along c": 7.3}, "hole_density_of_states_mass_mₑ": 5.2, "effective_density_of_valence_states_at_300_K_per_cm3": 3e+20, "distance_to_the_next_valence_band_of_its_spin_eV": 0.0}, "ground_state": {"method": "r²SCAN", "program": "dft", "energy_above_hull_meV_per_atom": 136, "magnetic_order": "antiferromagnetic"}, "notes_on_the_results": {"notes": ["The gap of these bands, 0.75 eV, is well under HSE06's, 1.95, but HSE06 can overstate the gaps of such compounds, so either may be the nearer.", "The magnetic cell is twice as large as the crystal's primitive cell. That folds the bands, so the next band can be the same one, brought from another wavevector.", "The remaining notes are on the crystal's structure and ground state.", "A non-collinear magnetic order, of which none was calculated, is likely to be lower.", "The ground state's band edges weren't searched for again with spin–orbit coupling, so its gap with that may be too wide.", "Without a U, the gap in r²SCAN of a compound with moments on an open d shell can be several times too narrow."]}, "run_times": {"this_property": ["r²SCAN single point with band energies, 5 runs (36 atoms, 90 k-points, spin-polarised): from 35 s (bands at 46 k-points) to 9.8 min (bands at 187 k-points) on 16 vCPUs, summing to 33 min.", "BoltzTraP2, band interpolation and Boltzmann transport (36 atoms, 20 bands, 478 irreducible k-points): 6 s on 4 vCPUs (AMD EPYC).", "Together these used 8.8 vCPU-hours."]}}